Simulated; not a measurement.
{"property": "segregation of a dopant, solute or vacancy to a planar fault", "host": "ZnO", "host_structure": "wurtzite", "fault": "I2 stacking fault on (0 0 0 1)", "guest": "Se on a site of O, neutral", "series": ["Guests on sites of O at the I2 stacking fault on (0 0 0 1) in wurtzite ZnO"], "definition": "A segregation energy is that of the cell with the guest at a site, less that with it at the reference, 12.7 Å from the fault's middle. A negative one means that the fault binds the guest. The record is for this charge alone, which needn't be the stable one.", "method": "r²SCAN, with plane waves and PAW, in a fixed periodic cell of 240 sites, in which the faults lie 26 Å apart and the guest 11.2 Å from its images. The learned potential PET-MAD, which knows no charge, relaxed 24 starts, with the guest or its neighbours pushed off each site. r²SCAN relaxed every atom, from each ideal site, shaken and without symmetry. The plane waves faded out smoothly about a cutoff of 540 eV, with Gaussian smearing of 0.01 eV, and energies are taken to zero width. The k-mesh was 2×2×1, shifted off Γ. The DFT code's search for lower electronic states ran on each final structure, and included magnetic ones. HSE06 and PBEsol repeated the main sites as single points on r²SCAN's structures, at 510 and 510 eV. The structures were scaled by 0.999 for PBEsol, which brings the pure host to that functional's own volume. There is no spin–orbit coupling, and no vibration or temperature. Neighbours are listed out to 2.40 Å, or to 1.22 times the nearest one's distance if that is more.", "known_errors": "No segregation energy has been checked against a measurement. Wider or longer cells moved ten guests' energies by 0.003 eV (3%) on average, and at most by 0.019. A search with about three times the starts, and harder shakes, changed one of 32 cases drawn at random by over 0.01 eV: an interstitial H, by 0.08. None of those guests had a lone pair.", "segregation_energy_on_the_site_nearest_the_fault's_middle_eV": {"r2SCAN": -0.12, "HSE06": -0.14, "PBEsol": -0.099}, "agreement": "The methods agree on the sign. They span 0.041, or 34% of their mean size.", "sites": [{"height_ang": -0.32, "segregation_energy_eV": {"r2SCAN": -0.12, "HSE06": -0.14, "PBEsol": -0.099}, "r2SCAN": {"without_the_guest": {"stacking": "cubic", "neighbours_ang": "3 Zn at 1.972, 1 Zn at 1.982", "bader_charge_e": -1.28}, "neighbours_ang": "3 Zn at 2.331, 1 Zn at 2.352", "move_off_the_site_ang": 0.02, "bader_charge_e": -0.87, "gap_on_a_mesh_that_misses_the_band_edges_eV": 1.75}}, {"height_ang": 2.3, "segregation_energy_eV": {"r2SCAN": -0.045, "HSE06": -0.059, "PBEsol": -0.035}, "r2SCAN": {"without_the_guest": {"stacking": "cubic", "neighbours_ang": "3 Zn at 1.972, 1 Zn at 1.982", "bader_charge_e": -1.29}, "neighbours_ang": "3 Zn at 2.331, 1 Zn at 2.344", "move_off_the_site_ang": 0.03, "bader_charge_e": -0.88, "gap_on_a_mesh_that_misses_the_band_edges_eV": 1.8}}, {"height_ang": -2.93, "segregation_energy_eV": {"r2SCAN": -0.07}, "r2SCAN": {"without_the_guest": {"stacking": "hexagonal", "neighbours_ang": "3 Zn at 1.972, 1 Zn at 1.977", "bader_charge_e": -1.29}, "neighbours_ang": "3 Zn at 2.331, 1 Zn at 2.351", "move_off_the_site_ang": 0.0, "bader_charge_e": -0.87, "gap_on_a_mesh_that_misses_the_band_edges_eV": 1.7}}, {"height_ang": 4.91, "segregation_energy_eV": {"r2SCAN": 0.008}, "r2SCAN": {"without_the_guest": {"stacking": "hexagonal", "neighbours_ang": "3 Zn at 1.971, 1 Zn at 1.977", "bader_charge_e": -1.29}, "neighbours_ang": "3 Zn at 2.331, 1 Zn at 2.344", "move_off_the_site_ang": 0.02, "bader_charge_e": -0.88, "gap_on_a_mesh_that_misses_the_band_edges_eV": 1.82}}, {"height_ang": -10.75, "segregation_energy_eV": {"r2SCAN": 0.0}, "r2SCAN": {"without_the_guest": {"stacking": "hexagonal", "neighbours_ang": "3 Zn at 1.971, 1 Zn at 1.977", "bader_charge_e": -1.29}, "neighbours_ang": "3 Zn at 2.331, 1 Zn at 2.350", "move_off_the_site_ang": 0.04, "bader_charge_e": -0.88, "gap_on_a_mesh_that_misses_the_band_edges_eV": 1.72}}, {"height_ang": 12.73, "role": "the reference", "stands_at_eV": 0.0, "r2SCAN": {"without_the_guest": {"stacking": "hexagonal", "neighbours_ang": "3 Zn at 1.971, 1 Zn at 1.977", "bader_charge_e": -1.29}, "neighbours_ang": "3 Zn at 2.331, 1 Zn at 2.350", "move_off_the_site_ang": 0.04, "bader_charge_e": -0.88, "gap_on_a_mesh_that_misses_the_band_edges_eV": 1.75}}], "change_in_the_fault's_energy_for_each_percent_of_those_sites_mJ_per_m2": {"about": "It's an estimate for dilute guests spread at random, with no segregation. One part sums the energies on the 4 atomic planes of O nearest the fault, and is uncertain by about 0.4, from the reference alone. The other is from the fault's own stress, as each per cent changes the lattice by +0.216%, taken as alike along all axes.", "r2SCAN": -1.3, "its_parts": {"from_the_sites": -4.0, "from_the_lattice": 2.7}}, "relaxation_volume_at_the_reference_from_the_cell's_pressure_r2SCAN_ang3": 15.3, "clean_fault_r2SCAN": {"energy_mJ_per_m2": 68.4, "expansion_along_the_normal_ang": 0.025, "volume_for_each_site_ang3": 11.82}, "perfect_crystal_r2SCAN": {"space_group": "P6_3mc (186)", "unstrained_cell_to_which_the_indices_refer": {"a_ang": 3.236, "b_ang": 3.236, "c_ang": 5.212, "alpha": 90.0, "beta": 90.0, "gamma": 120.0}, "bulk_modulus_at_fixed_shape_and_sites_GPa": 150, "unstrained_gap_eV": 1.26}, "structures_r2SCAN": {"about": "The atoms are those nearest the guest, in Å from it, with z along the fault's normal.", "cell_ang": [[9.707, -5.604, 0.0], [0.0, 11.208, 0.0], [-1.618, -0.934, 26.083]], "at_a_height_of_-0.32_ang": ["Se 0.000 0.000 0.000", "Zn -1.903 1.099 0.777", "Zn 1.903 1.099 0.777", "Zn 0.000 -2.197 0.777", "Zn -0.001 0.000 -2.352", "O -1.676 -0.968 -2.703", "O 1.675 -0.968 -2.703", "O 0.000 1.935 -2.703", "O 3.343 0.012 0.019", "O 1.661 -2.901 0.019", "O 1.682 2.890 0.019", "O -1.662 -2.901 0.018", "O -3.344 0.012 0.019", "O -1.682 2.890 0.019", "O 1.683 0.972 2.735", "O 0.000 -1.943 2.735", "O -1.683 0.972 2.735"], "at_the_reference": ["Se 0.000 0.000 0.000", "Zn -1.897 1.095 0.799", "Zn 0.000 -2.190 0.799", "Zn 1.896 1.095 0.800", "Zn 0.000 0.000 -2.350", "Zn 0.000 0.000 3.223", "O 1.675 0.967 -2.696", "O 0.000 -1.934 -2.696", "O -1.675 0.967 -2.696", "O 1.685 2.884 0.037", "O 3.340 0.017 0.037", "O 1.655 -2.901 0.037", "O -1.685 2.884 0.037", "O -1.655 -2.902 0.037", "O -3.340 0.018 0.037", "O -1.672 0.965 2.746", "O 0.000 -1.930 2.746", "O 1.671 0.965 2.746"]}, "run_times": ["r²SCAN relaxation of the perfect crystal, in the DFT code (4 atoms): 13 s on 8 vCPUs (AMD EPYC).", "r²SCAN relaxation of a fault, with single points of it and of the perfect crystal, in the DFT code (20 atoms): 61 s on 16 vCPUs (AMD EPYC).", "a search of a guest's sites and forms on the learned potential PET-MAD (240 atoms): 152 s on 16 vCPUs (Intel Xeon).", "r²SCAN runs of the wide cell without a guest, in the DFT code, 2 runs (240 atoms): 30 to 207 s each on 16 vCPUs (AMD EPYC, Intel Xeon).", "r²SCAN relaxation and single point of a guest at one site, in the DFT code, 6 runs (240 atoms): 611 to 1,743 s each on 16 vCPUs (Intel Xeon).", "HSE06 single points on r²SCAN's structures, in the DFT code (240 atoms): 5,311 s on 32 vCPUs (AMD EPYC 9755).", "PBEsol search for the perfect crystal's volume, in the DFT code (4 atoms): 4 s on 8 vCPUs (AMD EPYC).", "PBEsol single points on r²SCAN's structures, in the DFT code, 3 runs (240 atoms): 302 to 563 s each on 16 vCPUs (AMD EPYC, AMD EPYC 9755, Intel Xeon)."]}